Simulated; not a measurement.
{"title": "P dissolved in WC, between its sites and at its vacancies", "series": ["Light impurities in WC, at C vacancies", "Light impurities in WC, at W vacancies", "Light impurities in WC, between the sites", "P in conducting carbides, at vacancies", "P in conducting carbides, between the sites"], "method": "Plane-wave PAW DFT in VASP 6.6.1, in a neutral periodic cell of the ideal crystal, of fixed size, with no spin–orbit coupling. The supercells have no spin, though PBEsol tested the guest's main structures for a moment. The learned potentials PET-OMat-S 1.0 and PET-MAD-S 1.6 proposed structures and shaped the optimiser's steps, and give none of the values. r²SCAN relaxed them with quicker settings: a coarse 2×2×2 k-mesh, a smearing of 0.2 eV, a cutoff of 400 eV, and softer PAW datasets, some with fewer semicore shells. Those also gave the guest's force constants, by central differences with the host held still. Its final energies are single points at 500 eV, with the recommended or harder datasets, on a 5×5×5 mesh in the coarse mesh's density (Harris's energy), extrapolated from a smearing of 0.1 eV to none. For those each structure was given any symmetry that it had within 0.1 Å, and stretched to those datasets' lattice, which was relaxed at 800 eV. r²SCAN+rVV10, PBEsol and RPBE gave single points at those structures on the coarse mesh, stretched to each one's own lattice (for r²SCAN+rVV10 only to first order, by the pressure), and take r²SCAN's correction for the mesh and its force constants. Each relaxed its own gases and elements.", "search": "Each potential relaxed the guest from starts all over the crystal and within 2.8 Å of each vacancy, and shook the lowest forms. Forms with a neighbour of another element in the vacancy, and the guest at that neighbour's site, were also sought. r²SCAN screened the unlike low ones by single points, and relaxed the likeliest. A lower form can be missed, and the guest meets no other defect or guest. Twenty random cases were searched again, harder and from another seed but with the same potentials. They gave no lower interstitial, and one trap that was 0.04 eV lower. ", "definitions": "A solution energy is that of putting one guest atom in the crystal, in the lowest form found, and is positive where that costs energy. It's static unless it has the zero-point energies, of the guest and the gas alone. At a vacancy the guest may take the empty site or lie beside it, and the removed atom joins its own pure element (diamond; body-centred cubic W), so those energies are lower in a crystal that is poor in that element, and the sites are not for one equilibrium. A binding energy is that gained when an interstitial guest meets a vacancy that is already there. A solubility is the guests per host atom in equilibrium with 1 bar of each named gas, for an ideal gas and guests that don't meet. Above about −2 it only says how far the guest's activity must fall for the solution to be dilute, and any compound that the guest forms with the host would cap it. Values at a temperature count the guest's own harmonic vibrations and its equivalent places, but not the host's vibrations, expansion, melting or changes of phase, which can be worth a decade or two. A relaxation volume is the defect's swelling of the crystal at a fixed shape: the rise in the cell's pressure times its volume, over the bulk modulus for an even scaling of the perfect crystal. A free crystal's can differ much where the crystal is anisotropic or its atoms shift under pressure, and a small one even in sign. The strain energy is roughly what the even swelling would release, and hasn't been taken off.", "known_errors": "We found no sound measurement for this sort of guest and host, so these values are unchecked. In tests, a still finer mesh moved solution and binding energies by up to 0.07 eV (6%) in eight cases, harder datasets at 600 eV by up to 0.04 eV (1%) in six, and a self-consistent density moved five solution energies by up to 0.03 eV (1%). Seventeen metals' vacancies were within 3% of a second program's. The fine mesh's own correction can be 0.6 eV (20 to 60%), so the other methods, which borrow it, aren't wholly independent. The cell's size wasn't tested. Relaxation volumes come from the coarse mesh, and were up to 12% off for five interstitials, and probably about 20% for copper's vacancy, though one doubtful test gave 50%.", "doubts": ["Some of these results are doubtful; see the notes after them."], "host": {"name": "WC", "structure": "WC type", "space_group": "P-6m2 (187)", "r²SCAN lattice constants, Å": [2.917, 2.917, 2.839], "r²SCAN bulk modulus, under a uniform stretch with no relaxation, GPa": 405, "supercell": "128 sites, about 11 Å or more from their images", "formation energy, eV per atom": {"r²SCAN": -0.21, "r²SCAN+rVV10": -0.21, "PBEsol": -0.23, "RPBE": -0.19}, "r²SCAN mean Bader charges, e": {"W": 1.43, "C": -1.43}}, "forms": {"as an interstitial": {"solution energy, eV": {"from P₂ gas": {"static": {"r²SCAN": 5.06, "r²SCAN+rVV10": 4.92, "PBEsol": 4.72, "RPBE": 5.1}, "with zero-point energies": {"r²SCAN": 5.13, "r²SCAN+rVV10": 4.98, "PBEsol": 4.79, "RPBE": 5.17}}, "from PH₃, leaving H₂": {"static": {"r²SCAN": 6.03, "r²SCAN+rVV10": 5.89, "PBEsol": 5.8, "RPBE": 5.9}, "with zero-point energies": {"r²SCAN": 5.88, "r²SCAN+rVV10": 5.74, "PBEsol": 5.65, "RPBE": 5.77}}}, "agreement": "r²SCAN, r²SCAN+rVV10, PBEsol and RPBE put the static solution energy from P₂ gas from 4.72 to 5.10 eV, a spread of 8% of r²SCAN's value.", "log₁₀ of the solubility in this form": {"under P₂": {"100 °C": {"r²SCAN": -73.6, "r²SCAN+rVV10": -71.7, "PBEsol": -69.1, "RPBE": -74.2}, "400 °C": {"r²SCAN": -42.9, "r²SCAN+rVV10": -41.8, "PBEsol": -40.4, "RPBE": -43.2}, "800 °C": {"r²SCAN": -28.6, "r²SCAN+rVV10": -27.9, "PBEsol": -27.1, "RPBE": -28.8}}, "under PH₃ and H₂": {"100 °C": {"r²SCAN": -79.9, "r²SCAN+rVV10": -78.1, "PBEsol": -76.8, "RPBE": -78.4}, "400 °C": {"r²SCAN": -44.0, "r²SCAN+rVV10": -42.9, "PBEsol": -42.3, "RPBE": -43.1}, "800 °C": {"r²SCAN": -27.2, "r²SCAN+rVV10": -26.5, "PBEsol": -26.1, "RPBE": -26.7}}}, "r²SCAN's lowest form": {"form": "The guest is on a site of C, 0.06 Å from its centre. Site with no atom of its own within 0.7 Å: C (2.8 Å from the guest). An atom of C (2.9 Å from the guest) lies off the sites, or shares one. An atom of C (2.9 Å from the guest) lies off the sites, or shares one.", "guest's nearest atoms' distances, Å": {"W": [2.32, 2.32, 2.33, 2.33, 2.33, 2.34], "C": [2.86, 2.86, 2.89, 2.92, 2.92, 2.97, 2.97, 2.97, 2.97]}, "guest's Bader charge, e": -0.87, "guest's Bader volume, Å³": 12.6, "quanta of the guest's vibrations, meV": [59, 62, 64], "relaxation volume, Å³": 16.7, "strain energy of the fixed cell, eV": 0.26, "atoms around the guest (x y z from it, Å)": "W -1.53 0.85 -1.52; W 1.53 0.85 -1.52; W 0.00 -1.86 1.40; W -1.66 0.88 1.39; W 1.66 0.88 1.39; W 0.00 -1.78 -1.51; C -0.65 -0.22 2.78; C 0.65 -0.22 2.78; C 0.00 -0.03 -2.89; C -1.49 2.52 -0.06; C 1.49 2.52 -0.06; C 2.97 -0.03 -0.06; C -2.97 -0.03 -0.06; C 1.47 -2.58 -0.05; C -1.47 -2.58 -0.05"}, "other low forms": [{"static energy over that form, eV": {"r²SCAN": 0.22, "r²SCAN+rVV10": 0.18, "PBEsol": 0.2, "RPBE": 0.46}, "in r²SCAN": {"form": "The guest lies 1.68 Å from the nearest site, which is one of C.", "guest's nearest atoms' distances, Å": {"C": [1.79, 1.79, 1.79]}, "guest's Bader charge, e": 0.67, "guest's Bader volume, Å³": 7.8, "quanta of the guest's vibrations, meV": [64, 73, 73], "relaxation volume, Å³": 11.7, "strain energy of the fixed cell, eV": 0.13, "atoms around the guest (x y z from it, Å)": "C -1.55 0.90 0.00; C 1.55 0.90 0.00; C 0.00 -1.79 0.00; W -1.55 -0.89 -1.50; W -1.55 -0.89 1.50; W 1.55 -0.89 -1.50; W 1.55 -0.89 1.50; W 0.00 1.79 -1.50; W 0.00 1.79 1.50; C -1.47 0.85 2.86; C -1.47 0.85 -2.86; C 1.47 0.85 2.86; C 1.47 0.85 -2.86; C 0.00 -1.70 2.86; C 0.00 -1.70 -2.86; C 0.00 3.39 0.00; C 2.94 -1.69 0.00; C -2.94 -1.69 0.00"}}]}, "at the C vacancy": {"lone vacancy's formation energy, eV": {"r²SCAN": 2.55, "r²SCAN+rVV10": 2.63, "PBEsol": 2.61, "RPBE": 2.36}, "solution energy, with the making of the vacancy, eV": {"from P₂ gas": {"static": {"r²SCAN": 0.17, "r²SCAN+rVV10": -0.01, "PBEsol": -0.07, "RPBE": 0.49}, "with zero-point energies": {"r²SCAN": 0.24, "r²SCAN+rVV10": 0.06, "PBEsol": 0.0, "RPBE": 0.56}}, "from PH₃, leaving H₂": {"static": {"r²SCAN": 1.14, "r²SCAN+rVV10": 0.97, "PBEsol": 1.0, "RPBE": 1.29}, "with zero-point energies": {"r²SCAN": 0.99, "r²SCAN+rVV10": 0.83, "PBEsol": 0.86, "RPBE": 1.16}}}, "binding energy, eV": {"static": {"r²SCAN": 7.44, "r²SCAN+rVV10": 7.55, "PBEsol": 7.41, "RPBE": 6.98}, "with zero-point energies": {"r²SCAN": 7.44, "r²SCAN+rVV10": 7.55, "PBEsol": 7.41, "RPBE": 6.97}}, "agreement": "r²SCAN, r²SCAN+rVV10, PBEsol and RPBE put the static binding energy from 6.98 to 7.55 eV, a spread of 8% of r²SCAN's value.", "log₁₀ of the vacancies per host atom that would trap half of the guests": {"100 °C": {"r²SCAN": -100.0, "r²SCAN+rVV10": -101.4, "PBEsol": -99.6, "RPBE": -93.7}, "400 °C": {"r²SCAN": -55.2, "r²SCAN+rVV10": -56.0, "PBEsol": -55.0, "RPBE": -51.7}, "800 °C": {"r²SCAN": -34.4, "r²SCAN+rVV10": -34.9, "PBEsol": -34.3, "RPBE": -32.2}}, "in r²SCAN": {"form": "The guest is on a site of C, 0.0 Å from its centre.", "guest's nearest atoms' distances, Å": {"W": [2.3, 2.3, 2.3, 2.3, 2.3, 2.3], "C": [2.85, 2.85, 2.93, 2.93, 2.93, 2.93, 2.93, 2.93]}, "guest's Bader charge, e": -0.86, "guest's Bader volume, Å³": 12.2, "quanta of the guest's vibrations, meV": [62, 62, 67], "relaxation volume, Å³": 8.3, "strain energy of the fixed cell, eV": 0.06, "atoms around the guest (x y z from it, Å)": "W 0.00 -1.77 -1.48; W 0.00 -1.77 1.48; W -1.53 0.88 -1.48; W -1.53 0.88 1.48; W 1.53 0.88 -1.48; W 1.53 0.88 1.48; C 0.00 0.00 2.85; C 0.00 0.00 -2.85; C 2.93 0.01 0.00; C -2.93 0.01 0.00; C -1.48 2.53 0.00; C 1.48 2.53 0.00; C 1.46 -2.55 0.00; C -1.46 -2.55 0.00"}}, "at the W vacancy": {"lone vacancy's formation energy, eV": {"r²SCAN": 6.42, "r²SCAN+rVV10": 6.64, "PBEsol": 6.71, "RPBE": 6.02}, "solution energy, with the making of the vacancy, eV": {"from P₂ gas": {"static": {"r²SCAN": 4.73, "r²SCAN+rVV10": 4.59, "PBEsol": 4.28, "RPBE": 4.74}, "with zero-point energies": {"r²SCAN": 4.76, "r²SCAN+rVV10": 4.61, "PBEsol": 4.31, "RPBE": 4.76}}, "from PH₃, leaving H₂": {"static": {"r²SCAN": 5.71, "r²SCAN+rVV10": 5.57, "PBEsol": 5.35, "RPBE": 5.54}, "with zero-point energies": {"r²SCAN": 5.52, "r²SCAN+rVV10": 5.38, "PBEsol": 5.17, "RPBE": 5.36}}}, "binding energy, eV": {"static": {"r²SCAN": 6.75, "r²SCAN+rVV10": 6.96, "PBEsol": 7.15, "RPBE": 6.39}, "with zero-point energies": {"r²SCAN": 6.79, "r²SCAN+rVV10": 7.01, "PBEsol": 7.2, "RPBE": 6.43}}, "agreement": "r²SCAN, r²SCAN+rVV10, PBEsol and RPBE put the static binding energy from 6.39 to 7.15 eV, a spread of 11% of r²SCAN's value.", "log₁₀ of the vacancies per host atom that would trap half of the guests": {"100 °C": {"r²SCAN": -91.9, "r²SCAN+rVV10": -94.9, "PBEsol": -97.5, "RPBE": -87.1}, "400 °C": {"r²SCAN": -51.3, "r²SCAN+rVV10": -52.9, "PBEsol": -54.3, "RPBE": -48.6}, "800 °C": {"r²SCAN": -32.4, "r²SCAN+rVV10": -33.4, "PBEsol": -34.3, "RPBE": -30.7}}, "in r²SCAN": {"form": "The guest is on a site of W, 0.53 Å from its centre.", "guest's nearest atoms' distances, Å": {"C": [1.92, 1.92, 1.92], "W": [2.4]}, "guest's Bader charge, e": 0.9, "guest's Bader volume, Å³": 10.7, "quanta of the guest's vibrations, meV": [26, 26, 45], "relaxation volume, Å³": 0.7, "strain energy of the fixed cell, eV": 0.0, "atoms around the guest (x y z from it, Å)": "C 0.00 1.67 0.94; C 1.45 -0.84 0.94; C -1.45 -0.84 0.94; W 0.00 0.00 2.40; C 0.00 1.75 -2.04; C 1.52 -0.88 -2.04; C -1.52 -0.88 -2.04; W 2.90 0.00 -0.55; W -2.90 0.00 -0.55; W -1.45 2.51 -0.55; W 1.45 2.51 -0.55; W 1.45 -2.51 -0.55; W -1.45 -2.51 -0.55; W 0.00 0.00 -3.34; C 2.91 1.68 0.88; C -2.91 1.68 0.88; C 0.00 -3.36 0.88"}}}, "notes_on_the_results": {"doubts": ["The fixed cell holds 0.26 eV of strain with the lowest interstitial, and in a larger one its energy would probably be lower by half of that or more."]}, "run_times": ["a perfect crystal, relaxed in r²SCAN in VASP, 4 runs (1 to 2 atoms): 68 to 289 s each on 32 vCPUs (AMD EPYC, Intel Xeon).", "a perfect crystal, relaxed in PBEsol in VASP, 3 runs (1 to 2 atoms): 49 to 114 s each on 32 vCPUs (AMD EPYC).", "a perfect crystal, relaxed in RPBE in VASP, 3 runs (1 to 2 atoms): 35 to 168 s each on 32 vCPUs (AMD EPYC, Intel Xeon).", "a perfect crystal, relaxed in r²SCAN+rVV10 in VASP, 3 runs (1 to 2 atoms): 68 to 114 s each on 32 vCPUs (AMD EPYC).", "a reference gas, relaxed in r²SCAN in VASP, with its vibrations, 3 runs (2 to 4 atoms): 186 to 377 s each on 16 vCPUs (AMD EPYC).", "a reference gas, relaxed in PBEsol in VASP, with its vibrations, 3 runs (2 to 4 atoms): 65 to 195 s each on 16 vCPUs (AMD EPYC, Intel Xeon).", "a reference gas, relaxed in RPBE in VASP, with its vibrations, 3 runs (2 to 4 atoms): 90 to 153 s each on 16 vCPUs (AMD EPYC).", "a reference gas, relaxed in r²SCAN+rVV10 in VASP, with its vibrations, 3 runs (2 to 4 atoms): 446 to 859 s each on 16 vCPUs (AMD EPYC).", "single points in r²SCAN and r²SCAN+rVV10 in VASP, with Bader charges by critic2, and r²SCAN's levels on the fine mesh, 12 runs (127 to 129 atoms): 2,883 to 7,988 s each on 32 vCPUs (AMD EPYC, Intel Xeon).", "a PBEsol single point in VASP, on the coarse mesh, 12 runs (127 to 129 atoms): 568 to 1,173 s each on 16 vCPUs (AMD EPYC, Intel Xeon).", "a RPBE single point in VASP, on the coarse mesh, 12 runs (127 to 129 atoms): 723 to 1,261 s each on 16 vCPUs (AMD EPYC, Intel Xeon).", "a search for forms and paths with the learned potential PET-OMat-S 1.0, which only proposes structures (129 atoms): 2,126 s on 8 vCPUs (Intel Xeon).", "a search for forms and paths with the learned potential PET-MAD-S 1.6, which only proposes structures (129 atoms): 6,661 s on 8 vCPUs (AMD EPYC).", "the choice of the next runs, with any further paths from the learned potential PET-OMat-S 1.0, 12 runs: 4 to 558 s each on 4 vCPUs (AMD EPYC, Intel Xeon).", "a r²SCAN single point in VASP, to screen a proposed structure, 70 runs (127 to 129 atoms): 489 to 1,575 s each on 16 vCPUs (AMD EPYC, Intel Xeon).", "a r²SCAN relaxation in VASP, with the guest's force constants, 11 runs (128 to 129 atoms): 1,631 to 6,724 s each on 32 vCPUs (AMD EPYC, Intel Xeon).", "a r²SCAN search for a saddle in VASP, with the guest's force constants and a descent to its ends, 8 runs (129 atoms): 3,476 to 12,641 s each on 32 vCPUs (AMD EPYC, Intel Xeon).", "PBEsol single points in VASP, with and without spin, 4 runs (128 to 129 atoms): 1,720 to 2,582 s each on 16 vCPUs (AMD EPYC, Intel Xeon).", "a search for single sites' forms with the learned potential PET-MAD-S 1.6, which only proposes structures, 2 runs (127 atoms): 602 to 672 s each on 4 vCPUs (AMD EPYC).", "a search for single sites' forms with the learned potential PET-OMat-S 1.0, which only proposes structures, 2 runs (127 atoms): 500 to 505 s each on 4 vCPUs (AMD EPYC).", "a r²SCAN relaxation in VASP, 2 runs (127 atoms): 729 to 966 s each on 32 vCPUs (AMD EPYC).", "a search for the guest's forms at a vacancy with the learned potential PET-OMat-S 1.0, which only proposes structures, 4 runs (128 atoms): 127 to 209 s each on 8 vCPUs (AMD EPYC).", "a search for the guest's forms at a vacancy with the learned potential PET-MAD-S 1.6, which only proposes structures, 2 runs (128 atoms): 194 to 271 s each on 8 vCPUs (AMD EPYC)."]}